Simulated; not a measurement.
{"material": "I4/mmm Ca₄As₂O(001) on F-43m Li₂AgSb(110)", "family": "junctions of semiconductors and insulators", "design": {"substrate": "Li2AgSb", "film": "Ca4As2O", "fit": 1}, "method": "One abrupt interface between two stoichiometric slabs in vacuum, at 0 K, with the film strained to the substrate. Indices are on the axes of each space group's standard setting. Each crystal was relaxed beforehand in r²SCAN+rVV10 in VASP. The learned potential PET-MAD ranked its faces and endings, and with D3 chose the arrangement, and but for magnetic metals and some other magnets set the film's thinning and inner displacements and each slab's far face, which DFT holds as they are. r²SCAN+rVV10 in our DFT code (PAW, 480 eV, dipole correction) relaxed up to 6 Å on each side of the interface, and the same atoms of each slab alone, for up to three pairs of endings. The values are those of the pair with the highest work of separation less the cost of its two cuts, which is the potential's less what the bare slabs gain in DFT. Band edges are those of the unstrained bulk crystals in HSE06, plus any spin–orbit shift from r²SCAN in VASP, lined up by the atoms' potentials in each slab's middle, and followed to the interface along any field there.", "check_against_measurements": {"summary": "The valence offsets were compared with published measurements on 103 pairs, whatever face was measured, and the conduction offsets on 40, many of them derived from measured gaps. They were 0.91 and 0.93 eV off (root mean square). Half of the valence offsets were within 0.38 eV, but 19 missed by over 1 eV, and the worst by 3.9 eV. Sorted afterwards, those with a face that is said to be made neutral by a partly filled plane, or with a warning of a field, did no better than predicting no change, and those with a gap of over 6 eV were about 1.2 eV off. The work and the dipole are unchecked. About a fifth of the library was added after this comparison: most of its magnets, ordered alloys and semimetals, every crystal of over 24 atoms, and those with Pr, Nd or a noble gas.", "properties": {"valence offset": {"bar": "missed, with a mean error in a change of 0.92 eV, against a bar of 0.35 and 1.76 for predicting no change", "least_change_taken_as_resolved": "0.95 eV"}, "conduction offset": {"bar": "missed, with a mean error in a change of 0.70 eV, against a bar of 0.35 and 1.42 for predicting no change", "least_change_taken_as_resolved": "0.95 eV"}}}, "known_limit": "Our DFT code often warns that a k-mesh, which is shifted off Γ, lacks the crystal's symmetry. For 107 bulk crystals with that warning, the HSE06 gaps were within 0.1 eV of VASP's. Its effect on the slabs is untested.", "warnings": ["Nothing tests how far the two crystals would react in time, or whether this interface could be grown. Other faces, endings or oxygen contents can give very different values."], "caution": "Some of these results are doubtful; see the notes after them.", "substrate": {"formula": "Li2AgSb", "space_group": "F-43m", "lattice_lengths_A": [6.583, 6.583, 6.583], "face": "(110)", "cells_in_the_ending": 1, "outer_planes_before_relaxing": "Li₂AgSb, Li₂AgSb at 2.3 Å", "on_the_relaxed_bare_face": "each element's outermost atom lies at a depth of 0.0 Å for Sb, 0.1 Å for Li and 0.5 Å for Ag", "hse06_gap_eV": 0.67, "r2scan_rvv10_gap_without_spin_orbit_coupling_eV": 0.7, "spin_orbit_coupling_included": true, "bare_ionisation_energy_eV": 3.79, "bare_electron_affinity_eV": 3.13}, "film": {"formula": "Ca4As2O", "space_group": "I4/mmm", "lattice_lengths_A": [4.53, 4.53, 15.358], "face": "(001)", "cells_in_the_ending": 1, "outer_planes_before_relaxing": "Ca, As at 0.5 Å, Ca₂O at 2.6 Å", "on_the_relaxed_bare_face": "each element's outermost atom lies at a depth of 0.0 Å for Ca, 0.4 Å for As and 2.5 Å for O", "note": "The lattice lengths are the unstrained crystal's, and the bare levels the strained film's.", "hse06_gap_eV": 1.86, "r2scan_rvv10_gap_without_spin_orbit_coupling_eV": 1.55, "spin_orbit_coupling_included": true, "bare_ionisation_energy_eV": 3.9, "bare_electron_affinity_eV": 2.04}, "fit": "3 cells of Ca₄As₂O(001) on 2 of Li₂AgSb(110), with [010] along [1-10], in 61.3 Å² and 143 atoms; the film is strained by +2.8% and −3.1% in the plane and +0.3% along its normal", "values": {"valence_offset_eV": -1.56, "conduction_offset_eV": -0.37, "work_of_separation_J_per_m2": 0.88, "shortest_distance_across_A": 2.45, "interface_dipole_eV": -1.45, "alignment": "staggered (type II), with the lower conduction edge in Ca₄As₂O and the higher valence edge in Li₂AgSb"}, "standard_errors": {}, "definitions": {"valence_offset_eV": "The film's valence edge less the substrate's.", "conduction_offset_eV": "The film's conduction edge less the substrate's.", "work_of_separation_J_per_m2": "The energy to part the interface into two relaxed slabs, with the film still strained.", "shortest_distance_across_A": "The shortest distance between an atom of the substrate and one of the film.", "interface_dipole_eV": "How far joining raises the film's levels against the substrate's, from where a common vacuum level puts them."}, "search": ["the learned potential PET-MAD, with D3's dispersion, relaxed 32 placings, and has a work of separation of 1.01 J/m² for this one", "Li₂AgSb ends, before relaxing and in one cell of its face, in Li₂AgSb, Li₂AgSb at 2.3 Å", "Ca₄As₂O ends, before relaxing and in one cell of its face, in Ca, As at 0.5 Å, Ca₂O at 2.6 Å"], "other_endings": [], "bonding": "shortest distance across 2.45 Å (As–Li, the film's atom first); contacts within 1.17 times their covalent radii and 0.7 Å of both atoms' shortest: As–Li 3.3 per nm² at 2.45–2.67 Å, As–Ag 1.6 per nm² at 2.67 Å, Ca–Sb 3.3 per nm² at 3.05–3.33 Å", "structure": {"cell_A": [[4.655, 0.0, 0.0], [0.0, 13.166, 0.0], [0.0, 0.0, 57.6]], "symbols": "Li Li Ag Sb Li Li Ag Sb Li Li Ag Sb Li Li Ag Sb Li Li Ag Sb Li Li Ag Sb Li Li Ag Sb Li Li Ag Sb Li Li Ag Sb Li Li Ag Sb Li Li Ag Sb Li Li Ag Sb Li Li Ag Sb Li Li Ag Sb Li Li Ag Sb Li Li Ag Sb Li Li Ag Sb Li Li Ag Sb Li Li Ag Sb Li Li Ag Sb Ca As Ca Ca O As Ca Ca As Ca Ca O As Ca Ca As Ca Ca O As Ca Ca As Ca Ca O As Ca Ca As Ca Ca O As Ca Ca As Ca Ca O As Ca Ca As Ca Ca O As Ca Ca As Ca Ca O As Ca Ca As Ca Ca O As Ca", "substrate_atoms": 80, "positions_from_the_learned_potential_A": [[2.33, 3.53, 6.64], [0.0, 1.51, 6.87], [2.33, 12.94, 6.97], [0.0, 4.94, 6.54], [0.0, 13.04, 8.99], [2.33, 4.83, 9.13], [4.65, 3.37, 8.97], [2.33, 1.7, 8.96], [2.33, 3.29, 11.33], [0.0, 1.65, 11.33], [2.33, 0.0, 11.33], [0.0, 4.94, 11.33], [0.0, 6.58, 13.65], [2.33, 4.94, 13.65], [0.0, 3.29, 13.65], [2.33, 1.65, 13.65], [2.33, 3.29, 15.98], [0.0, 1.65, 15.98], [2.33, 0.0, 15.98], [0.0, 4.94, 15.98], [0.0, 0.0, 18.31], [2.33, 4.94, 18.31], [0.0, 3.29, 18.31], [2.33, 1.65, 18.31], [2.33, 3.29, 20.64], [0.0, 1.65, 20.64], [2.33, 0.0, 20.64], [0.0, 4.94, 20.64], [0.0, 0.0, 22.96], [2.33, 4.94, 22.96], [0.0, 3.29, 22.96], [2.33, 1.65, 22.96], [2.33, 3.18, 25.24], [0.0, 1.27, 25.6], [2.33, 13.1, 25.2], [4.65, 5.0, 25.3], [4.64, 0.95, 28.8], [2.32, 5.06, 27.27], [4.64, 3.29, 27.44], [2.32, 1.64, 27.6], [2.33, 10.11, 6.64], [0.0, 8.09, 6.87], [2.33, 6.36, 6.97], [0.0, 11.52, 6.54], [0.0, 6.46, 8.99], [2.33, 11.41, 9.13], [4.65, 9.95, 8.97], [2.33, 8.28, 8.96], [2.33, 9.87, 11.33], [0.0, 8.23, 11.33], [2.33, 6.58, 11.33], [0.0, 11.52, 11.33], [0.0, 13.17, 13.65], [2.33, 11.52, 13.65], [0.0, 9.87, 13.65], [2.33, 8.23, 13.65], [2.33, 9.87, 15.98], [0.0, 8.23, 15.98], [2.33, 6.58, 15.98], [0.0, 11.52, 15.98], [0.0, 6.58, 18.31], [2.33, 11.52, 18.31], [0.0, 9.87, 18.31], [2.33, 8.23, 18.31], [2.33, 9.87, 20.64], [0.0, 8.23, 20.64], [2.33, 6.58, 20.64], [0.0, 11.52, 20.64], [0.0, 6.58, 22.96], [2.33, 11.52, 22.96], [0.0, 9.87, 22.96], [2.33, 8.23, 22.96], [2.32, 9.76, 25.15], [4.65, 8.18, 25.74], [2.32, 6.63, 25.17], [4.65, 11.45, 25.42], [4.65, 6.56, 28.5], [2.32, 11.25, 27.26], [4.64, 9.48, 28.49], [2.31, 8.14, 27.54], [2.32, 7.85, 51.06], [4.64, 5.65, 50.66], [4.64, 7.85, 48.55], [2.32, 5.66, 48.52], [2.32, 7.85, 48.59], [4.65, 5.66, 46.43], [2.32, 7.85, 45.9], [4.65, 5.66, 43.48], [2.32, 7.85, 42.96], [2.32, 5.66, 40.84], [4.65, 7.85, 40.84], [4.65, 5.66, 40.84], [2.32, 3.46, 38.73], [4.65, 5.66, 38.2], [2.32, 7.85, 35.78], [4.65, 5.66, 35.25], [4.64, 7.83, 33.14], [2.32, 5.64, 33.09], [2.32, 7.85, 33.08], [4.64, 5.63, 30.94], [2.32, 3.32, 30.47], [2.32, 3.47, 51.06], [4.64, 1.26, 50.66], [4.64, 3.46, 48.55], [2.32, 1.27, 48.52], [2.32, 3.46, 48.59], [4.65, 1.27, 46.43], [2.32, 3.46, 45.9], [4.65, 1.27, 43.48], [2.32, 3.46, 42.96], [2.32, 1.27, 40.84], [4.65, 3.46, 40.84], [4.65, 1.27, 40.84], [2.32, 12.24, 38.73], [4.65, 1.27, 38.2], [2.32, 3.46, 35.78], [4.65, 1.27, 35.25], [4.64, 3.48, 33.12], [2.32, 1.28, 33.24], [2.32, 3.46, 33.1], [4.64, 1.23, 31.2], [2.32, 12.32, 30.67], [2.32, 12.24, 51.06], [4.64, 10.04, 50.66], [4.64, 12.24, 48.55], [2.32, 10.04, 48.52], [2.32, 12.24, 48.59], [4.65, 10.05, 46.43], [2.32, 12.24, 45.9], [4.65, 10.04, 43.48], [2.32, 12.24, 42.96], [2.32, 10.04, 40.84], [4.65, 12.24, 40.84], [4.65, 10.04, 40.84], [2.32, 7.85, 38.73], [4.65, 10.05, 38.2], [2.32, 12.24, 35.78], [4.65, 10.04, 35.25], [4.65, 12.24, 33.2], [2.32, 10.04, 33.19], [2.32, 12.24, 33.14], [4.64, 10.11, 31.05], [2.32, 7.92, 30.58]], "relaxed_positions_A": [[2.33, 3.53, 6.64], [0.0, 1.51, 6.87], [2.33, 12.94, 6.97], [0.0, 4.94, 6.54], [0.0, 13.04, 8.99], [2.33, 4.83, 9.13], [4.65, 3.37, 8.97], [2.33, 1.7, 8.96], [2.33, 3.29, 11.33], [0.0, 1.65, 11.33], [2.33, 0.0, 11.33], [0.0, 4.94, 11.33], [0.0, 6.58, 13.65], [2.33, 4.94, 13.65], [0.0, 3.29, 13.65], [2.33, 1.65, 13.65], [2.33, 3.29, 15.98], [0.0, 1.65, 15.98], [2.33, 0.0, 15.98], [0.0, 4.94, 15.98], [0.0, 0.0, 18.31], [2.33, 4.94, 18.31], [0.0, 3.29, 18.31], [2.33, 1.65, 18.31], [2.33, 3.29, 20.64], [0.0, 1.65, 20.64], [2.33, 0.0, 20.64], [0.0, 4.94, 20.64], [0.0, 0.0, 22.96], [2.33, 4.94, 22.96], [0.0, 3.29, 22.96], [2.33, 1.65, 22.96], [2.32, 3.18, 25.24], [-0.01, 1.29, 25.56], [2.32, 13.09, 25.18], [4.65, 5.0, 25.34], [4.65, 0.89, 28.8], [2.32, 5.06, 27.28], [4.65, 3.25, 27.44], [2.32, 1.62, 27.62], [2.33, 10.11, 6.64], [0.0, 8.09, 6.87], [2.33, 6.36, 6.97], [0.0, 11.52, 6.54], [0.0, 6.46, 8.99], [2.33, 11.41, 9.13], [4.65, 9.95, 8.97], [2.33, 8.28, 8.96], [2.33, 9.87, 11.33], [0.0, 8.23, 11.33], [2.33, 6.58, 11.33], [0.0, 11.52, 11.33], [0.0, 13.17, 13.65], [2.33, 11.52, 13.65], [0.0, 9.87, 13.65], [2.33, 8.23, 13.65], [2.33, 9.87, 15.98], [0.0, 8.23, 15.98], [2.33, 6.58, 15.98], [0.0, 11.52, 15.98], [0.0, 6.58, 18.31], [2.33, 11.52, 18.31], [0.0, 9.87, 18.31], [2.33, 8.23, 18.31], [2.33, 9.87, 20.64], [0.0, 8.23, 20.64], [2.33, 6.58, 20.64], [0.0, 11.52, 20.64], [0.0, 6.58, 22.96], [2.33, 11.52, 22.96], [0.0, 9.87, 22.96], [2.33, 8.23, 22.96], [2.32, 9.77, 25.15], [4.65, 8.23, 25.74], [2.32, 6.63, 25.16], [4.65, 11.45, 25.45], [4.65, 6.58, 28.48], [2.32, 11.27, 27.28], [4.65, 9.54, 28.49], [2.32, 8.17, 27.55], [2.32, 7.87, 51.11], [4.64, 5.66, 50.71], [4.64, 7.86, 48.6], [2.32, 5.67, 48.58], [2.32, 7.86, 48.64], [4.65, 5.67, 46.48], [2.32, 7.86, 45.96], [4.65, 5.67, 43.54], [2.32, 7.86, 43.01], [2.32, 5.67, 40.89], [4.65, 7.86, 40.89], [4.65, 5.67, 40.89], [2.32, 3.47, 38.78], [4.65, 5.67, 38.25], [2.32, 7.86, 35.83], [4.65, 5.67, 35.3], [4.65, 7.84, 33.17], [2.32, 5.65, 33.1], [2.32, 7.86, 33.14], [4.65, 5.63, 30.97], [2.32, 3.32, 30.48], [2.32, 3.48, 51.11], [4.64, 1.28, 50.71], [4.64, 3.47, 48.6], [2.32, 1.28, 48.58], [2.32, 3.47, 48.64], [4.65, 1.28, 46.48], [2.32, 3.47, 45.96], [4.65, 1.28, 43.54], [2.32, 3.47, 43.01], [2.32, 1.28, 40.89], [4.65, 3.47, 40.89], [4.65, 1.28, 40.89], [2.32, 12.25, 38.78], [4.65, 1.28, 38.25], [2.32, 3.47, 35.83], [4.65, 1.28, 35.3], [4.65, 3.48, 33.18], [2.32, 1.29, 33.27], [2.32, 3.47, 33.22], [4.65, 1.24, 31.23], [2.32, 12.31, 30.71], [2.32, 12.25, 51.11], [4.64, 10.05, 50.71], [4.64, 12.25, 48.6], [2.32, 10.06, 48.58], [2.32, 12.25, 48.64], [4.65, 10.06, 46.48], [2.32, 12.25, 45.96], [4.65, 10.06, 43.54], [2.32, 12.25, 43.01], [2.32, 10.06, 40.89], [4.65, 12.25, 40.89], [4.65, 10.06, 40.89], [2.32, 7.86, 38.78], [4.65, 10.06, 38.25], [2.32, 12.25, 35.83], [4.65, 10.06, 35.3], [4.65, 12.26, 33.25], [2.32, 10.06, 33.22], [2.32, 12.25, 33.21], [4.65, 10.13, 31.09], [2.32, 7.95, 30.59]], "largest_force_eV_per_A": 0.024}, "notes_on_the_results": {"warnings": ["The joined cell has rearranged, moving an atom of Li in Li₂AgSb by 1.5 Å, and another search could end elsewhere.", "The crystals have begun to react or mix, and the values include that. These atoms have lost at least half of their shortest bonds to their own crystal, and are bonded to the other: 1 Li of Li₂AgSb (from Li to As)."]}, "run_times": ["structure search with the learned potential PET-MAD and D3 (143 atoms): 147 s on 16 vCPUs (Intel Xeon).", "r²SCAN+rVV10 potentials and edges of a bulk crystal in our DFT code, 2 runs (4 to 7 atoms): 5 to 6 s each on 16 vCPUs (AMD EPYC).", "HSE06 band edges of a bulk crystal in our DFT code, 2 runs (4 to 7 atoms): 9 s each on 16 vCPUs (AMD EPYC).", "r²SCAN+rVV10 relaxation of a slab in our DFT code, 3 runs (63 to 143 atoms): 41 to 808 s each on 16 vCPUs (AMD EPYC, Intel Xeon).", "r²SCAN+rVV10 single point of a slab in our DFT code, 3 runs (63 to 143 atoms): 87 to 312 s each on 16 vCPUs (Intel Xeon)."]}